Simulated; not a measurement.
{"subject": "Diffusion of Al as an interstitial, or on a site beside an interstitial Si atom, at charge +1, along the Σ5 (001) twist boundary of Si (diamond)", "series": ["Interstitials diffusing along the Σ5 (001) twist boundary of Si (diamond), in which the moving element or its charge changes", "Diffusion of Al as an interstitial, or on a site beside an interstitial Si atom, at charge +1, along grain boundaries of Si (diamond), in which the boundary changes"], "method": "Plane-wave PAW r²SCAN, at a cutoff of 300 eV, with no spin–orbit coupling, zero-point energy, tunnelling or entropy. The periodic cell has 252 sites and one defect, 12.2 Å from its images. Its size is fixed, as are the atoms at its second boundary, 15.7 Å away on one side and 18.2 Å on the other side. The perfect crystal's cell has 216 sites, and meshes that are about as dense. A learned potential proposed the defect's forms and the hops between them, some of several atoms at once, within about 4.5 Å of the boundary. An optimiser of ours then relaxed on r²SCAN's forces the forms that might be lowest, and the forms and saddles of the lowest routes, aiming at 0.03 eV/Å, on 4 k-points and with a Gaussian smearing of 0.01 eV. Those runs had no spin. Hops in which atoms pass from site to site in a ring round the cell were left out. Each relaxed hop was traced from end to end, in steps that move no atom by more than about 0.7 Å, so a short one may have no points but its ends and its top. No frequencies were calculated. Each energy is a single point on 4 k-points, with a search for lower electronic states, extrapolated from a smearing of 0.01 eV. In the hybrids that search is the program's lighter one. The other methods are such single points on r²SCAN's deciding structures, on 4 k-points, scaled to their own volume of Si: HSE06 (300 eV, lengths × 0.999), DD-PBE0 (300 eV, lengths × 1.0024) and PBEsol (300 eV, lengths × 0.9978). Lengths, charges and moments are r²SCAN's. DD-PBE0 is a dielectric-dependent hybrid, whose share of exact exchange, 0.085, is one over r²SCAN's electronic permittivity of the host. The cell's charge is fixed, on a uniform background, with no correction for its images. Levels are means over the k-points, counted from the perfect crystal's valence edge. One with little share near the defect is the host's. The cell's charge bends the bands, and so shifts them by tenths of an eV or more. A route is a chain of hops that carries Al on without end, at least partly along the named direction, and its migration barrier is its highest point over that defect's lowest form. A guest and its vacancy or extra atom travel together, within about half the cell's width, so routes on which they part are left out. Each migration barrier counts from the lowest state in its own cell, so where the boundary binds the mover it can have a higher one than the crystal and still carry more.", "known_errors": "In random cases with a gap, a second search, twice as hard and on another potential, changed the easiest direction's value by 0.14 eV on average (10% of the mean value), and by over 0.1 eV in 2 of 12, and the other direction's by 0.05 eV on average (3% of the mean value), and by over 0.1 eV in 1 of 10. In tests, mostly of metals' grain boundaries, a new search in a cell of about twice the area changed the easiest direction's value by 0.15 eV on average (8% of the mean value), and by over 0.1 eV in 7 of 12, and the other direction's by 0.13 eV on average (6% of the mean value), and by over 0.1 eV in 3 of 11. One ordered boundary or interface at 0 K isn't a real one, which is more disordered and has many routes.", "lab_check": "Too few measurements could be compared to pass or fail our migration barriers in semiconductors. The mean error of r²SCAN was 1.39 eV for 5 activation energies of guests in polycrystalline Si, two of them of one guest (51% of their size, with 4 of ours too low). A dopant's measured one includes the cost of forming the defect that carries it, which a migration barrier doesn't. Counted instead from the dopant on its site, as we did only afterwards, As's two values are 30 and 33% too low.", "clean_boundary": {"method": "r²SCAN", "crystal": "diamond", "sigma": 5, "disorientation_deg": 36.87, "energy_J_m2": 0.833, "excess_volume_A": -0.2, "work_of_separation_J_m2": 2.68, "roomiest_hole_radius_A": 2.56, "roomiest_hole_radius_in_the_bulk_A": 2.36, "repeat_in_coincidence_cells": 1, "found_by": "A search of 7,243 trials on interatomic potentials, ranked by the learned PET-MAD, varied the grains' slide, the boundary's number of atoms and its repeat, at the crystal's composition. r²SCAN relaxed the lowest candidates, and this is the lowest of those that ended soundly, or the simplest that ties with it. Another form lies within 3% of its energy."}, "gap_of_the_perfect_crystal_eV": {"r²SCAN": 0.77, "HSE06": 1.13, "DD-PBE0": 0.99, "PBEsol": 0.47}, "doubts": ["Some of these results are doubtful; see the notes after them."], "in_the_perfect_crystal": [{"defect": "Al as an interstitial, or on a site beside an interstitial Si atom", "searched": {"PET-MAD": {"starts": 78, "forms": 3, "paths": 33}, "r²SCAN": {"forms": 3, "paths": 1, "further_tops_looked_at": 1}}, "forms": [{"form": "A", "Al": {"neighbours_A": {"Si": [2.48, 2.48, 2.48, 2.48, 2.76, 2.76, 2.76, 2.76, 2.77, 2.77]}, "next_atom_beyond_those_A": 4.53, "Voronoi_volume_A3": 15.8, "from_the_nearest_Si_site_A": 2.35, "Bader_charge_e": 1.63}, "levels": {"r²SCAN": {"highest_filled": {"eV": 0.26, "share_near_the_defect": 0.41}, "lowest_empty": {"eV": 0.91, "share_near_the_defect": 0.12}}, "HSE06": {"highest_filled": {"eV": 0.42, "share_near_the_defect": 0.43}, "lowest_empty": {"eV": 1.27, "share_near_the_defect": 0.12}}}, "over_the_lowest_form_eV": {"r²SCAN": 0.0}}, {"form": "B", "Al": {"neighbours_A": {"Si": [2.35, 2.37, 2.56, 2.56, 2.56]}, "next_atom_beyond_those_A": 3.67, "Voronoi_volume_A3": 21.0, "from_the_nearest_Si_site_A": 0.33, "Bader_charge_e": 1.9}, "Si_atom_farthest_off_a_site": {"neighbours_A": {"Al": [2.37], "Si": [2.58, 2.58, 2.58, 2.59, 2.59, 2.59, 2.96, 2.96, 2.96]}, "next_atom_beyond_those_A": 4.36, "Voronoi_volume_A3": 16.0, "from_the_nearest_Si_site_A": 2.03}, "Al_to_that_A": 2.37, "host_atoms_well_off_their_sites": 1, "levels": {"r²SCAN": {"highest_filled": {"eV": -0.17, "share_near_the_defect": 0.05}, "lowest_empty": {"eV": 0.88, "share_near_the_defect": 0.19}}}, "over_the_lowest_form_eV": {"r²SCAN": 0.49}}], "main_hops": [{"hop": 1, "between_forms": ["A", "B"], "atoms_that_move_A": [["Al", 2.27], ["Si", 2.0]], "Al_at_the_top": {"neighbours_A": {"Si": [2.4, 2.51, 2.62, 2.71, 2.71, 2.72, 2.72, 2.98, 2.98]}, "next_atom_beyond_those_A": 3.27, "Voronoi_volume_A3": 17.6, "moment_muB": 0.15}, "levels": {"r²SCAN": {"highest_filled": {"eV": 0.17, "share_near_the_defect": 0.51}, "lowest_empty": {"eV": 0.54, "share_near_the_defect": 0.55}}, "HSE06": {"highest_filled": {"eV": 0.34, "share_near_the_defect": 0.54}, "lowest_empty": {"eV": 0.84, "share_near_the_defect": 0.57}}}, "top_over_its_two_ends_eV": {"r²SCAN": [1.21, 0.71]}, "top_over_the_lowest_form_eV": {"r²SCAN": 1.21}}], "lowest_route_in_any_direction": {"hops_in_a_repeat": 2, "repeat_A": 3.85, "highest_hop": 1, "migration_barrier_eV": {"r²SCAN": 1.21, "HSE06": 1.22, "DD-PBE0": 1.2, "PBEsol": 1.17}}}], "at_the_boundary": [{"defect": "Al as an interstitial, or on a site beside an interstitial Si atom", "searched": {"PET-MAD": {"starts": 357, "forms": 137, "paths": 349}, "r²SCAN": {"forms": 32, "paths": 28, "further_tops_looked_at": 61}}, "forms": [{"form": "A", "Al": {"height_A": 0.05, "neighbours_A": {"Si": [2.41, 2.41, 2.64, 2.64, 2.88, 2.88, 2.91, 2.91]}, "next_atom_beyond_those_A": 3.49, "Voronoi_volume_A3": 17.7, "from_the_nearest_Si_site_A": 1.94}, "levels": {"r²SCAN": {"highest_filled": {"eV": -0.07, "share_near_the_defect": 0.45}, "lowest_empty": {"eV": 0.75, "share_near_the_defect": 0.42}}, "HSE06": {"highest_filled": {"eV": -0.03, "share_near_the_defect": 0.47}, "lowest_empty": {"eV": 1.09, "share_near_the_defect": 0.43}}}, "over_the_lowest_form_eV": {"r²SCAN": 0.0}}, {"form": "B", "Al": {"height_A": 2.59, "neighbours_A": {"Si": [2.6, 2.61, 2.64, 2.69, 2.7, 2.72, 2.8, 2.96, 3.1, 3.1, 3.11]}, "next_atom_beyond_those_A": 3.93, "Voronoi_volume_A3": 18.2, "from_the_nearest_Si_site_A": 2.48}, "levels": {"r²SCAN": {"highest_filled": {"eV": 0.04, "share_near_the_defect": 0.45}, "lowest_empty": {"eV": 0.88, "share_near_the_defect": 0.31}}}, "over_the_lowest_form_eV": {"r²SCAN": 0.08}}, {"form": "C", "Al": {"height_A": 0.25, "neighbours_A": {"Si": [2.45, 2.51, 2.53, 2.56, 2.59, 2.6, 2.74, 2.92, 3.06]}, "next_atom_beyond_those_A": 3.16, "Voronoi_volume_A3": 16.4, "from_the_nearest_Si_site_A": 2.2}, "levels": {"r²SCAN": {"highest_filled": {"eV": 0.26, "share_near_the_defect": 0.42}, "lowest_empty": {"eV": 0.87, "share_near_the_defect": 0.23}}}, "over_the_lowest_form_eV": {"r²SCAN": 0.55}}, {"form": "D", "Al": {"height_A": 0.37, "neighbours_A": {"Si": [2.44, 2.45, 2.46, 2.55, 2.58]}, "next_atom_beyond_those_A": 3.55, "Voronoi_volume_A3": 19.7, "from_the_nearest_Si_site_A": 0.15}, "Si_atom_farthest_off_a_site": {"height_A": 0.17, "neighbours_A": {"Si": [2.33, 2.35, 2.67, 2.84], "Al": [2.58]}, "next_atom_beyond_those_A": 2.98, "Voronoi_volume_A3": 17.5, "from_the_nearest_Si_site_A": 1.84}, "Al_to_that_A": 2.58, "host_atoms_well_off_their_sites": 1, "levels": {"r²SCAN": {"highest_filled": {"eV": -0.28, "share_near_the_defect": 0.02}, "lowest_empty": {"eV": 0.35, "share_near_the_defect": 0.5}}}, "over_the_lowest_form_eV": {"r²SCAN": 0.56}}, {"form": "E", "Al": {"height_A": 1.67, "neighbours_A": {"Si": [2.33, 2.36, 2.55, 2.56, 2.61]}, "next_atom_beyond_those_A": 3.29, "Voronoi_volume_A3": 19.5, "from_the_nearest_Si_site_A": 0.55}, "Si_atom_farthest_off_a_site": {"height_A": 2.06, "neighbours_A": {"Al": [2.36], "Si": [2.48, 2.48, 2.6, 2.72, 2.74]}, "next_atom_beyond_those_A": 3.03, "Voronoi_volume_A3": 17.9, "from_the_nearest_Si_site_A": 1.83}, "Al_to_that_A": 2.36, "host_atoms_well_off_their_sites": 1, "levels": {"r²SCAN": {"highest_filled": {"eV": -0.23, "share_near_the_defect": 0.15}, "lowest_empty": {"eV": 0.78, "share_near_the_defect": 0.36}}}, "over_the_lowest_form_eV": {"r²SCAN": 0.92}}], "main_hops": [{"hop": 1, "between_forms": ["one that isn't listed", "one that isn't listed"], "atoms_that_move_A": [["Al", 3.89]], "Al_at_the_top": {"height_A": 0.97, "neighbours_A": {"Si": [2.32, 2.37, 2.4, 2.4, 2.47, 2.5, 2.79]}, "next_atom_beyond_those_A": 3.14, "Voronoi_volume_A3": 16.0}, "levels": {"r²SCAN": {"highest_filled": {"eV": 0.43, "share_near_the_defect": 0.53}, "lowest_empty": {"eV": 0.81, "share_near_the_defect": 0.41}}, "HSE06": {"highest_filled": {"eV": 0.6, "share_near_the_defect": 0.56}, "lowest_empty": {"eV": 1.17, "share_near_the_defect": 0.41}}}, "top_over_the_lowest_form_eV": {"r²SCAN": 1.52}}, {"hop": 2, "between_forms": ["A", "one that isn't listed"], "atoms_that_move_A": [["Al", 2.56], ["Si", 1.76], ["Si", 0.86]], "Al_at_the_top": {"height_A": 0.54, "neighbours_A": {"Si": [2.31, 2.53, 2.61, 2.61, 2.71, 2.84, 2.88]}, "next_atom_beyond_those_A": 3.05, "Voronoi_volume_A3": 17.2}, "levels": {"r²SCAN": {"highest_filled": {"eV": 0.27, "share_near_the_defect": 0.58}, "lowest_empty": {"eV": 0.65, "share_near_the_defect": 0.51}}, "HSE06": {"highest_filled": {"eV": 0.37, "share_near_the_defect": 0.6}, "lowest_empty": {"eV": 0.97, "share_near_the_defect": 0.53}}}, "top_over_the_lowest_form_eV": {"r²SCAN": 1.53}}, {"hop": 3, "between_forms": ["A", "E"], "atoms_that_move_A": [["Al", 2.55], ["Si", 1.76], ["Si", 0.87]], "Al_at_the_top": {"height_A": 0.44, "neighbours_A": {"Si": [2.31, 2.53, 2.6, 2.61, 2.72, 2.85, 2.87]}, "next_atom_beyond_those_A": 3.05, "Voronoi_volume_A3": 17.2}, "levels": {"r²SCAN": {"highest_filled": {"eV": 0.26, "share_near_the_defect": 0.58}, "lowest_empty": {"eV": 0.65, "share_near_the_defect": 0.52}}, "HSE06": {"highest_filled": {"eV": 0.37, "share_near_the_defect": 0.61}, "lowest_empty": {"eV": 0.98, "share_near_the_defect": 0.53}}}, "top_over_its_two_ends_eV": {"r²SCAN": [1.54, 0.62]}, "top_over_the_lowest_form_eV": {"r²SCAN": 1.54}}, {"hop": 4, "between_forms": ["C", "D"], "atoms_that_move_A": [["Si", 2.56], ["Al", 2.42]], "Al_at_the_top": {"height_A": 0.01, "neighbours_A": {"Si": [2.45, 2.5, 2.54, 2.61, 2.62, 2.71]}, "next_atom_beyond_those_A": 3.15, "Voronoi_volume_A3": 17.7}, "levels": {"r²SCAN": {"highest_filled": {"eV": 0.24, "share_near_the_defect": 0.53}, "lowest_empty": {"eV": 0.47, "share_near_the_defect": 0.49}}, "HSE06": {"highest_filled": {"eV": 0.37, "share_near_the_defect": 0.56}, "lowest_empty": {"eV": 0.8, "share_near_the_defect": 0.5}}}, "top_over_its_two_ends_eV": {"r²SCAN": [1.01, 1.0]}, "top_over_the_lowest_form_eV": {"r²SCAN": 1.56}}], "lowest_route_along_[310]": {"hops_in_a_repeat": 6, "repeat_A": {"[310]": 8.61, "[-130]": 0.0}, "highest_hop": 3, "migration_barrier_eV": {"r²SCAN": 1.54, "HSE06": 1.61, "DD-PBE0": 1.47, "PBEsol": 1.3}}, "lowest_route_along_[-130]": {"hops_in_a_repeat": 10, "repeat_A": {"[310]": 8.61, "[-130]": 8.61}, "highest_hop": 4, "migration_barrier_eV": {"r²SCAN": 1.56, "HSE06": 1.67, "DD-PBE0": 1.56, "PBEsol": 1.37}}}], "result": {"in the perfect crystal": {"migration_barrier_eV": {"r²SCAN": 1.21, "HSE06": 1.22, "DD-PBE0": 1.2, "PBEsol": 1.17}}, "along [310]": {"migration_barrier_eV": {"r²SCAN": 1.54, "HSE06": 1.61, "DD-PBE0": 1.47, "PBEsol": 1.3}}, "along [-130]": {"migration_barrier_eV": {"r²SCAN": 1.56, "HSE06": 1.67, "DD-PBE0": 1.56, "PBEsol": 1.37}}, "easiest_direction_less_the_perfect_crystal_eV": {"r²SCAN": 0.34, "HSE06": 0.4, "DD-PBE0": 0.27, "PBEsol": 0.13}, "agreement": "The methods agree on the sign. In r²SCAN, HSE06, DD-PBE0 and PBEsol the migration barrier is higher along the boundary. They span 0.27 eV, or 68% of the largest. A charged cell gives no segregation energy, so this doesn't say whether the boundary carries more or less than the crystal. A barrier can be higher only because the defect is bound.", "log10_rates": {"about": "The common logarithm of (kT/h) exp(−E/kT), per second, with that migration barrier as E. The prefactor is assumed, and entropies and correlation are left out, so it may be off by a few powers of ten. It's for a defect that is already there.", "at_400_C": {"easiest direction": {"r²SCAN": 1.6, "HSE06": 1.1, "DD-PBE0": 2.1, "PBEsol": 3.4, "spread": 2.3}, "perfect crystal": {"r²SCAN": 4.1, "HSE06": 4.0, "DD-PBE0": 4.2, "PBEsol": 4.4, "spread": 0.4}}, "at_1000_C": {"easiest direction": {"r²SCAN": 7.3, "HSE06": 7.1, "DD-PBE0": 7.6, "PBEsol": 8.3, "spread": 1.2}, "perfect crystal": {"r²SCAN": 8.6, "HSE06": 8.6, "DD-PBE0": 8.7, "PBEsol": 8.8, "spread": 0.2}}}}, "structures": {"of": "Al as an interstitial, or on a site beside an interstitial Si atom, at the boundary, relaxed in r²SCAN", "cell_A": [[8.6081, 8.6081, 0.0], [-8.6081, 8.6081, 0.0], [1.5371, -4.3035, 33.903]], "boundary_at_z_A": 16.95, "symbols": "Si Si Si Si Si Si Si Si Si Si Si Si Si Si Si Si Si Si Si Si Si Si Si Si Si Si Si Si Si Si Si Si Si Si Si Si Si Si Si Si Si Si Si Si Si Si Si Si Si Si Si Si Si Si Si Si Si Si Si Si Si Si Si Si Si Si Si Si Si Si Si Si Si Si Si Si Si Si Si Si Si Si Si Si Si Si Si Si Si Si Si Si Si Si Si Si Si Si Si Si Si Si Si Si Si Si Si Si Si Si Si Si Si Si Si Si Si Si Si Si Si Si Si Si Si Si Si Si Si Si Si Si Si Si Si Si Si Si Si Si Si Si Si Si Si Si Si Si Si Si Si Si Si Si Si Si Si Si Si Si Si Si Si Si Si Si Si Si Si Si Si Si Si Si Si Si Si Si Si Si Si Si Si Si Si Si Si Si Si Si Si Si Si Si Si Si Si Si Si Si Si Si Si Si Si Si Si Si Si Si Si Si Si Si Si Si Si Si Si Si Si Si Si Si Si Si Si Si Si Si Si Si Si Si Si Si Si Si Si Si Si Si Si Si Si Si Si Si Si Si Si Si Al", "lowest_form_A": [[1.14, 3.51, 0.18], [2.29, 1.55, 0.42], [5.96, 2.1, 0.69], [6.83, 5.95, 0.91], [0.69, 0.08, 1.31], [4.99, 7.39, 1.31], [3.16, 5.95, 1.7], [4.03, 2.1, 1.92], [7.7, 1.55, 2.19], [0.24, 3.51, 2.43], [1.67, 7.29, 2.92], [7.29, 5.19, 3.05], [3.61, 4.06, 3.06], [4.88, 0.3, 3.14], [6.64, -4.01, 33.38], [7.92, -0.24, 33.46], [4.24, 0.88, 33.46], [9.86, 2.98, 33.59], [1.14, 12.12, 0.18], [2.29, 10.16, 0.42], [5.96, 10.71, 0.69], [6.83, 14.56, 0.91], [0.69, 8.69, 1.31], [4.99, 16.0, 1.31], [3.16, 14.56, 1.7], [4.03, 10.7, 1.92], [7.7, 10.16, 2.19], [0.24, 12.12, 2.43], [1.67, 15.9, 2.92], [7.29, 13.79, 3.05], [3.61, 12.67, 3.06], [4.88, 8.9, 3.14], [6.64, 4.6, 33.38], [7.92, 8.37, 33.46], [4.24, 9.49, 33.46], [9.86, 11.59, 33.59], [1.78, 3.25, 4.25], [6.74, 1.14, 4.28], [5.38, 4.72, 4.36], [8.67, 6.45, 4.38], [3.23, -0.5, 4.46], [2.49, 1.38, 5.62], [7.75, -0.43, 5.67], [4.34, 6.42, 5.68], [6.07, 2.94, 5.68], [0.9, 4.78, 5.76], [4.28, 2.15, 7.0], [6.03, 7.33, 7.03], [0.85, 0.48, 7.04], [7.77, 3.84, 7.06], [2.64, 5.58, 7.08], [6.88, 5.6, 8.37], [1.76, 7.34, 8.36], [5.15, 0.42, 8.37], [3.46, 3.85, 8.41], [8.61, 2.15, 8.48], [8.64, 6.45, 9.69], [5.16, 4.76, 9.73], [3.48, -0.42, 9.79], [6.85, 1.24, 9.76], [1.75, 3.02, 9.8], [5.96, 3.0, 11.03], [0.87, 4.77, 11.11], [7.79, -0.48, 11.12], [2.6, 1.28, 11.15], [4.31, 6.46, 11.12], [7.71, 3.78, 12.32], [2.56, 5.67, 12.5], [4.28, 2.21, 12.49], [0.87, 0.44, 12.51], [6.16, -1.35, 12.57], [5.4, 0.55, 13.75], [8.59, 2.16, 13.78], [3.26, 3.9, 13.84], [1.91, -1.1, 13.93], [6.8, 5.37, 13.72], [3.77, -0.26, 15.08], [5.05, 4.6, 15.1], [1.34, 3.42, 15.16], [6.98, 1.37, 15.31], [8.55, 5.18, 15.22], [0.91, -1.53, 16.02], [4.59, 6.52, 16.28], [5.42, 2.75, 16.57], [3.63, 1.23, 16.95], [7.92, -0.1, 16.9], [1.78, 2.67, 17.31], [2.63, -2.08, 17.52], [6.3, -1.55, 17.79], [7.28, 5.18, 18.59], [8.85, 1.37, 18.5], [5.74, 3.47, 18.84], [2.18, 4.56, 18.68], [3.49, -0.29, 18.77], [9.03, 5.37, 20.07], [5.34, -1.14, 19.9], [3.82, 3.86, 20.1], [7.24, 2.16, 20.02], [1.82, 0.48, 20.09], [1.11, -1.36, 21.35], [6.33, 0.44, 21.31], [4.65, 5.68, 21.29], [2.86, 2.15, 21.39], [8.13, 3.78, 21.48], [2.9, -2.15, 22.67], [8.04, -0.47, 22.66], [6.35, 4.76, 22.67], [4.61, 1.28, 22.69], [1.19, 3.03, 22.77], [8.95, 1.24, 24.04], [3.75, -0.43, 24.05], [5.47, 3.03, 24.03], [7.2, -2.15, 24.05], [2.06, 4.77, 24.06], [7.22, 2.15, 25.37], [5.48, -1.3, 25.39], [8.93, -3.0, 25.4], [2.03, 0.43, 25.41], [3.77, 3.88, 25.42], [6.34, 0.43, 26.73], [8.08, 3.88, 26.74], [9.79, -1.31, 26.76], [4.66, -3.01, 26.78], [2.89, 2.16, 26.78], [8.05, -0.45, 28.08], [2.92, -2.15, 28.09], [4.64, 1.28, 28.12], [6.38, 4.74, 28.13], [9.78, 3.04, 28.14], [8.88, 1.28, 29.42], [3.76, -0.45, 29.46], [5.5, 3.02, 29.46], [2.08, 4.77, 29.49], [7.25, -2.15, 29.52], [2.01, 0.47, 30.74], [7.19, 2.12, 30.82], [5.46, -1.36, 30.83], [3.78, 3.86, 30.84], [9.04, -2.92, 30.89], [8.29, 3.8, 32.06], [2.86, 2.14, 32.14], [6.15, 0.42, 32.15], [4.79, -3.17, 32.23], [9.75, -1.06, 32.27], [1.78, 11.86, 4.25], [6.74, 9.74, 4.28], [5.38, 13.32, 4.36], [8.67, 15.06, 4.38], [3.23, 8.11, 4.46], [2.49, 9.99, 5.63], [7.76, 8.17, 5.68], [4.34, 15.02, 5.68], [6.08, 11.55, 5.68], [0.9, 13.38, 5.78], [4.29, 10.76, 7.01], [6.03, 15.93, 7.02], [0.84, 9.1, 7.04], [7.77, 12.45, 7.06], [2.65, 14.18, 7.09], [6.89, 14.2, 8.37], [1.78, 15.95, 8.38], [5.16, 9.04, 8.38], [3.47, 12.46, 8.43], [8.62, 10.76, 8.45], [8.64, 15.06, 9.7], [5.18, 13.38, 9.76], [3.46, 8.18, 9.76], [6.89, 9.88, 9.76], [1.76, 11.63, 9.8], [6.03, 11.64, 11.05], [0.87, 13.38, 11.11], [7.81, 8.14, 11.1], [2.61, 9.89, 11.13], [4.36, 15.09, 11.18], [7.74, 12.45, 12.41], [2.57, 14.29, 12.51], [4.37, 10.76, 12.42], [0.88, 9.04, 12.49], [6.11, 7.25, 12.45], [5.41, 9.09, 13.71], [8.56, 10.77, 13.82], [3.39, 12.47, 13.71], [1.87, 7.47, 13.91], [6.88, 13.99, 13.94], [3.73, 8.32, 15.02], [5.04, 13.17, 15.12], [1.48, 12.07, 14.96], [6.94, 9.93, 15.27], [8.38, 13.7, 15.78], [0.92, 7.05, 16.01], [4.57, 15.12, 16.28], [5.44, 11.28, 16.49], [3.6, 9.84, 16.85], [7.92, 8.53, 16.9], [1.8, 11.36, 17.23], [2.66, 6.51, 17.52], [6.31, 7.08, 17.78], [7.44, 13.7, 18.02], [8.89, 9.93, 18.54], [5.88, 12.03, 18.64], [2.17, 13.2, 18.7], [3.45, 8.35, 18.71], [8.95, 13.99, 19.86], [5.3, 7.51, 19.87], [3.96, 12.51, 19.96], [7.27, 10.77, 19.98], [1.83, 9.16, 20.06], [1.06, 7.26, 21.22], [6.34, 9.06, 21.28], [4.66, 14.28, 21.3], [2.94, 10.82, 21.32], [8.1, 12.45, 21.39], [2.86, 6.48, 22.62], [8.02, 8.15, 22.68], [6.35, 13.36, 22.68], [4.63, 9.89, 22.67], [1.27, 11.6, 22.79], [8.91, 9.88, 24.05], [3.73, 8.18, 24.01], [5.48, 11.63, 24.03], [7.19, 6.45, 24.06], [2.08, 13.36, 24.09], [7.2, 10.76, 25.39], [5.45, 7.31, 25.38], [8.93, 5.61, 25.4], [2.04, 9.02, 25.43], [3.79, 12.48, 25.44], [6.32, 9.03, 26.73], [8.07, 12.49, 26.75], [9.79, 7.31, 26.75], [4.65, 5.6, 26.77], [2.9, 10.76, 26.79], [8.04, 8.15, 28.08], [2.92, 6.45, 28.1], [4.63, 9.88, 28.13], [6.38, 13.35, 28.14], [9.78, 11.65, 28.14], [8.87, 9.88, 29.41], [3.76, 8.15, 29.47], [5.5, 11.63, 29.47], [2.08, 13.39, 29.49], [7.25, 6.46, 29.51], [2.01, 9.08, 30.74], [7.19, 10.72, 30.82], [5.46, 7.24, 30.83], [3.78, 12.47, 30.84], [9.04, 5.69, 30.89], [8.29, 12.41, 32.06], [2.86, 10.76, 32.14], [6.15, 9.02, 32.15], [4.79, 5.44, 32.23], [9.75, 7.55, 32.27], [7.91, 3.58, 16.9]], "top_of_the_easiest_route_A": [[1.14, 3.51, 0.18], [2.29, 1.55, 0.42], [5.96, 2.1, 0.69], [6.83, 5.95, 0.91], [0.69, 0.08, 1.31], [4.99, 7.39, 1.31], [3.16, 5.95, 1.7], [4.03, 2.1, 1.92], [7.7, 1.55, 2.19], [0.24, 3.51, 2.43], [1.67, 7.29, 2.92], [7.29, 5.19, 3.05], [3.61, 4.06, 3.06], [4.88, 0.3, 3.14], [6.64, -4.01, 33.38], [7.92, -0.24, 33.46], [4.24, 0.88, 33.46], [9.86, 2.98, 33.59], [1.14, 12.12, 0.18], [2.29, 10.16, 0.42], [5.96, 10.71, 0.69], [6.83, 14.56, 0.91], [0.69, 8.69, 1.31], [4.99, 16.0, 1.31], [3.16, 14.56, 1.7], [4.03, 10.7, 1.92], [7.7, 10.16, 2.19], [0.24, 12.12, 2.43], [1.67, 15.9, 2.92], [7.29, 13.79, 3.05], [3.61, 12.67, 3.06], [4.88, 8.9, 3.14], [6.64, 4.6, 33.38], [7.92, 8.37, 33.46], [4.24, 9.49, 33.46], [9.86, 11.59, 33.59], [1.78, 3.24, 4.25], [6.74, 1.13, 4.28], [5.38, 4.71, 4.36], [8.67, 6.45, 4.38], [3.23, -0.5, 4.46], [2.48, 1.37, 5.63], [7.74, -0.44, 5.68], [4.33, 6.41, 5.68], [6.06, 2.93, 5.69], [0.89, 4.76, 5.77], [4.27, 2.14, 7.01], [6.02, 7.32, 7.03], [0.83, 0.47, 7.05], [7.76, 3.83, 7.06], [2.64, 5.56, 7.09], [6.87, 5.58, 8.37], [1.75, 7.33, 8.37], [5.14, 0.41, 8.38], [3.44, 3.84, 8.43], [8.59, 2.13, 8.47], [8.62, 6.44, 9.7], [5.15, 4.74, 9.75], [3.45, -0.44, 9.79], [6.84, 1.24, 9.78], [1.73, 3.0, 9.8], [5.95, 3.0, 11.07], [0.84, 4.76, 11.11], [7.77, -0.5, 11.12], [2.57, 1.26, 11.15], [4.32, 6.44, 11.15], [7.7, 3.79, 12.37], [2.54, 5.65, 12.49], [4.26, 2.18, 12.48], [0.84, 0.41, 12.51], [6.12, -1.41, 12.53], [5.32, 0.45, 13.69], [8.54, 2.13, 13.79], [3.22, 3.88, 13.82], [1.81, -1.21, 13.9], [6.83, 5.36, 13.84], [3.66, -0.35, 15.02], [5.01, 4.57, 15.07], [1.31, 3.41, 15.15], [6.91, 1.26, 15.22], [8.36, 5.03, 15.61], [0.88, -1.6, 16.03], [4.57, 6.49, 16.27], [5.36, 2.64, 16.39], [3.56, 1.18, 16.84], [7.89, -0.12, 16.86], [1.76, 2.66, 17.29], [2.64, -2.07, 17.52], [6.29, -1.56, 17.77], [7.62, 5.38, 18.38], [8.88, 1.3, 18.48], [5.38, 2.6, 18.8], [2.2, 4.54, 18.67], [3.54, -0.24, 18.73], [9.16, 5.52, 20.06], [5.38, -1.09, 19.88], [3.93, 3.9, 20.03], [7.29, 2.21, 20.0], [1.89, 0.55, 20.07], [1.22, -1.25, 21.37], [6.4, 0.46, 21.3], [4.69, 5.7, 21.29], [2.92, 2.23, 21.37], [8.15, 3.89, 21.39], [2.96, -2.11, 22.69], [8.07, -0.47, 22.68], [6.38, 4.79, 22.67], [4.66, 1.32, 22.66], [1.23, 3.05, 22.76], [8.98, 1.28, 24.02], [3.81, -0.39, 24.05], [5.51, 3.05, 24.02], [7.23, -2.15, 24.06], [2.09, 4.79, 24.06], [7.24, 2.17, 25.36], [5.51, -1.27, 25.4], [8.96, -2.99, 25.4], [2.06, 0.45, 25.41], [3.8, 3.9, 25.41], [6.37, 0.45, 26.73], [8.1, 3.9, 26.74], [9.81, -1.28, 26.75], [4.68, -2.99, 26.77], [2.92, 2.18, 26.78], [8.07, -0.44, 28.09], [2.93, -2.14, 28.09], [4.66, 1.3, 28.12], [6.4, 4.76, 28.12], [9.8, 3.06, 28.14], [8.89, 1.29, 29.42], [3.77, -0.44, 29.46], [5.51, 3.03, 29.46], [2.09, 4.79, 29.48], [7.26, -2.13, 29.51], [2.02, 0.48, 30.74], [7.2, 2.12, 30.82], [5.47, -1.35, 30.83], [3.79, 3.87, 30.84], [9.05, -2.92, 30.89], [8.3, 3.81, 32.06], [2.86, 2.15, 32.14], [6.16, 0.43, 32.15], [4.8, -3.16, 32.23], [9.75, -1.05, 32.26], [1.78, 11.85, 4.25], [6.74, 9.74, 4.28], [5.38, 13.32, 4.36], [8.67, 15.06, 4.38], [3.23, 8.1, 4.46], [2.48, 9.98, 5.63], [7.75, 8.16, 5.68], [4.33, 15.01, 5.68], [6.06, 11.54, 5.68], [0.89, 13.37, 5.77], [4.27, 10.75, 7.0], [6.01, 15.92, 7.03], [0.83, 9.08, 7.05], [7.76, 12.44, 7.06], [2.64, 14.17, 7.09], [6.87, 14.19, 8.37], [1.76, 15.94, 8.38], [5.14, 9.03, 8.38], [3.45, 12.44, 8.42], [8.59, 10.75, 8.47], [8.62, 15.05, 9.7], [5.15, 13.35, 9.75], [3.45, 8.16, 9.78], [6.85, 9.86, 9.78], [1.73, 11.6, 9.79], [5.98, 11.62, 11.07], [0.84, 13.35, 11.09], [7.78, 8.12, 11.11], [2.58, 9.87, 11.14], [4.31, 15.04, 11.16], [7.71, 12.43, 12.41], [2.52, 14.24, 12.48], [4.3, 10.77, 12.47], [0.85, 9.02, 12.5], [6.11, 7.23, 12.51], [5.38, 9.09, 13.72], [8.55, 10.75, 13.81], [3.28, 12.46, 13.78], [1.87, 7.45, 13.9], [6.83, 13.96, 13.93], [3.73, 8.3, 15.04], [4.99, 13.15, 15.13], [1.36, 12.03, 15.08], [6.93, 9.93, 15.27], [8.35, 13.69, 15.76], [0.91, 7.04, 16.0], [4.55, 15.11, 16.27], [5.44, 11.27, 16.5], [3.6, 9.82, 16.87], [7.92, 8.53, 16.89], [1.8, 11.32, 17.26], [2.64, 6.49, 17.51], [6.28, 7.11, 17.78], [7.46, 13.71, 18.02], [8.9, 9.92, 18.54], [5.9, 12.03, 18.64], [2.22, 13.2, 18.68], [3.46, 8.32, 18.71], [8.98, 13.99, 19.85], [5.33, 7.52, 19.89], [4.0, 12.53, 19.97], [7.29, 10.78, 19.98], [1.86, 9.15, 20.08], [1.09, 7.25, 21.23], [6.37, 9.08, 21.29], [4.7, 14.32, 21.29], [2.96, 10.84, 21.32], [8.13, 12.46, 21.39], [2.89, 6.48, 22.61], [8.06, 8.18, 22.68], [6.38, 13.39, 22.67], [4.65, 9.91, 22.67], [1.26, 11.66, 22.74], [8.95, 9.9, 24.04], [3.75, 8.19, 24.01], [5.5, 11.66, 24.02], [7.23, 6.48, 24.05], [2.1, 13.39, 24.07], [7.22, 10.78, 25.38], [5.48, 7.33, 25.37], [8.96, 5.63, 25.39], [2.06, 9.06, 25.41], [3.81, 12.5, 25.43], [6.34, 9.05, 26.72], [8.1, 12.5, 26.75], [9.81, 7.33, 26.75], [4.68, 5.62, 26.76], [2.92, 10.78, 26.78], [8.06, 8.17, 28.07], [2.94, 6.47, 28.08], [4.65, 9.9, 28.12], [6.4, 13.37, 28.13], [9.8, 11.66, 28.14], [8.89, 9.89, 29.41], [3.77, 8.16, 29.46], [5.51, 11.64, 29.46], [2.1, 13.4, 29.48], [7.26, 6.47, 29.51], [2.02, 9.09, 30.74], [7.2, 10.73, 30.82], [5.47, 7.25, 30.83], [3.79, 12.48, 30.84], [9.05, 5.69, 30.89], [8.3, 12.42, 32.06], [2.86, 10.76, 32.14], [6.16, 9.03, 32.15], [4.8, 5.44, 32.23], [9.75, 7.56, 32.26], [7.6, 3.29, 17.39]]}, "notes_on_the_results": {"doubts": ["For Al as an interstitial, or on a site beside an interstitial Si atom, in the perfect crystal: the final single point at its highest point in any direction is magnetic, which lowers it by 0.11 eV in r²SCAN, and it wasn't relaxed in that state."]}, "run_times": ["search for forms and paths on the learned potential PET-MAD (253 atoms): 9,583 s on 16 vCPUs (AMD EPYC).", "r²SCAN relaxations of forms, paths and saddles in the DFT code, 143 runs (217 to 253 atoms): 122 to 9,078 s each on 8 vCPUs (AMD EPYC, Intel Xeon).", "search for forms and paths on the learned potential PET-MAD, 16 runs (217 to 253 atoms): 111 to 4,294 s each on 8 vCPUs (AMD EPYC, Intel Xeon).", "r²SCAN single point, with a search for lower electronic states, in the DFT code, 9 runs (253 atoms): 482 to 1,109 s each on 16 vCPUs (AMD EPYC, Intel Xeon).", "HSE06 stresses of the perfect crystal, for its lattice, in the DFT code (2 atoms): 7 s on 16 vCPUs (AMD EPYC).", "HSE06 single point, with a search for lower electronic states, in the DFT code, 6 runs (216 to 253 atoms): 27 to 37 s each on one H100.", "r²SCAN electronic permittivity of the perfect crystal (2 atoms): 3 s on 16 vCPUs (AMD EPYC).", "DD-PBE0 stresses of the perfect crystal, for its lattice, in the DFT code (2 atoms): 12 s on 16 vCPUs (AMD EPYC).", "DD-PBE0 single point, with a search for lower electronic states, in the DFT code, 6 runs (217 to 253 atoms): 24 to 39 s each on one H100.", "PBEsol stresses of the perfect crystal, for its lattice, in the DFT code (2 atoms): 3 s on 16 vCPUs (AMD EPYC).", "PBEsol single point, with a search for lower electronic states, in the DFT code, 4 runs (252 to 253 atoms): 13 to 19 s each on one H100.", "PBEsol single point, with a search for lower electronic states, in the DFT code, 2 runs (253 atoms): 463 to 530 s each on 16 vCPUs (Intel Xeon).", "r²SCAN single point, with a search for lower electronic states, in the DFT code (252 atoms): 15 s on one H200.", "HSE06 single point, with a search for lower electronic states, in the DFT code, 3 runs (217 to 252 atoms): 24 to 36 s each on one H200.", "DD-PBE0 single point, with a search for lower electronic states, in the DFT code, 3 runs (216 to 252 atoms): 28 to 45 s each on one H200.", "r²SCAN band edges of the perfect crystal (2 atoms): 3 s on 16 vCPUs (AMD EPYC).", "HSE06 band edges of the perfect crystal (2 atoms): 5 s on 16 vCPUs (AMD EPYC).", "DD-PBE0 band edges of the perfect crystal (2 atoms): 5 s on 16 vCPUs (AMD EPYC).", "PBEsol band edges of the perfect crystal (2 atoms): 3 s on 16 vCPUs (AMD EPYC).", "r²SCAN single point, with a search for lower electronic states, in the DFT code, 4 runs (216 to 217 atoms): 214 to 1,112 s each on 8 vCPUs (AMD EPYC).", "PBEsol single point, with a search for lower electronic states, in the DFT code, 3 runs (216 to 217 atoms): 182 to 697 s each on 8 vCPUs (AMD EPYC)."]}